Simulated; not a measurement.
{"material": "C2 Ni₅Ge₃(100) on F-43m AlSb(110)", "family": "metals on semiconductors and insulators", "design": {"substrate": "AlSb", "film": "Ni5Ge3", "fit": 1}, "method": "One abrupt interface between two stoichiometric slabs in vacuum, at 0 K, with the film strained to the substrate. Indices are on the axes of each space group's standard setting. Each crystal was relaxed beforehand in r²SCAN+rVV10 in VASP. The learned potential PET-MAD ranked its faces and endings, and with D3 chose the arrangement, and but for magnetic metals and some other magnets set the film's thinning and inner displacements and each slab's far face, which DFT holds as they are. r²SCAN+rVV10 in our DFT code (PAW, 480 eV, dipole correction) relaxed up to 6 Å on each side of the interface, and the same atoms of each slab alone, for up to three pairs of endings. The values are those of the pair with the highest work of separation less the cost of its two cuts, which is the potential's less what the bare slabs gain in DFT. Band edges are those of the unstrained bulk crystals in HSE06, plus any spin–orbit shift from r²SCAN in VASP, lined up by the atoms' potentials in each slab's middle, and followed to the interface along any field there.", "check_against_measurements": {"summary": "The barriers were compared with published measurements on 249 pairs, whatever face was measured and with a pair's two barriers related by its measured gap, and were 0.45 eV off for electrons and 0.53 for holes (root mean square), with the largest misses on wide gaps. Their differences between two substrates under one metal beat predicting none, though for electrons only narrowly without the gaps of over 5 eV, but those between two metals on one substrate didn't: they were 0.44 eV off against 0.38, though 70% of those measured at 0.2 eV or more had the right sign. The works were compared with those of 62 pairs, mostly from liquid drops on ceramics or glass and then raised by 28% (the median by which the solid metals' calculated surface energies exceed their liquids' measured surface tensions), and were 0.76 J/m² too high on average, most of all on nitrides, SiC and diamond, and their differences were worse than predicting none (1.04 against 0.54 J/m²). The dipole is unchecked. Where two metals' barriers were calculated to differ by 0.65 eV or more, the measured difference was typically a third of that, so a ranking of metals is the calculation's, and may not hold in real contacts. The 25 electron barriers that were calculated at 0.6 eV or less, with 1.5 eV or more for holes, were 0.5 eV too low on average. About a fifth of the library was added after this comparison: most of its magnets, ordered alloys and semimetals, every crystal of over 24 atoms, and those with Pr, Nd or a noble gas. Eleven electron barriers with those metals, seven of them Cr's, were then 0.77 eV off, or 0.43 without Cr on BN, which was 2.2 eV too low. Three more were stopped unfinished.", "properties": {"electron barrier": {"bar": "missed, with an error in a change of substrate of 0.63 eV, against a bar of 0.40 and 1.31 for predicting no change", "least_change_taken_as_resolved": "0.65 eV"}, "hole barrier": {"bar": "missed, with an error in a change of substrate of 0.80 eV, against a bar of 0.40 and 1.71 for predicting no change", "least_change_taken_as_resolved": "0.8 eV"}}, "failed": {"a barrier's change between two metals on one substrate": "an error of 0.44 eV, against a bar of 0.40 and 0.38 for predicting no change", "work of separation": "an error in a change of 1.04 J/m², against a bar of 0.45 and 0.54 for predicting no change"}}, "known_limit": "Against measurements of liquid metals on crystals with a gap, this method's works of separation did worse than predicting no change. They are those of ideal, clean faces, and can be many times the measured ones, above all on diamond, SiC and nitrides. Our DFT code often warns that a k-mesh, which is shifted off Γ, lacks the crystal's symmetry. For 107 bulk crystals with that warning, the HSE06 gaps were within 0.1 eV of VASP's. Its effect on the slabs is untested.", "warnings": ["Nothing tests how far the two crystals would react in time, or whether this interface could be grown. Other faces, endings or oxygen contents can give very different values."], "caution": "Some of these results are doubtful; see the notes after them.", "substrate": {"formula": "AlSb", "space_group": "F-43m", "lattice_lengths_A": [6.165, 6.165, 6.165], "face": "(110)", "cells_in_the_ending": 1, "outer_planes_before_relaxing": "AlSb, AlSb at 2.2 Å", "on_the_relaxed_bare_face": "each element's outermost atom lies at a depth of 0.0 Å for Sb and 0.8 Å for Al", "hse06_gap_eV": 1.55, "r2scan_rvv10_gap_without_spin_orbit_coupling_eV": 1.45, "spin_orbit_coupling_included": true, "bare_ionisation_energy_eV": 5.07, "bare_electron_affinity_eV": 3.51}, "film": {"formula": "Ni5Ge3", "space_group": "C2", "lattice_lengths_A": [10.693, 6.659, 6.286], "face": "(100)", "cells_in_the_ending": 1, "outer_planes_before_relaxing": "Ni₂, Ni₂Ge₂ at 0.8 Å, Ni₂ at 1.6 Å, Ni₂Ge₂ at 2.4 Å", "on_the_relaxed_bare_face": "each element's outermost atom lies at a depth of 0.0 Å for Ni and 0.3 Å for Ge", "note": "The lattice lengths are the unstrained crystal's, and the bare levels the strained film's.", "bare_work_function_eV": 4.83}, "fit": "2 cells of Ni₅Ge₃(100) on 3 of AlSb(110), with [001] along [001], in 80.6 Å² and 162 atoms; the film is strained by −1.8% and −1.9% in the plane and +2.2% along its normal", "values": {"electron_barrier_eV": 0.89, "hole_barrier_eV": 0.66, "work_of_separation_J_per_m2": 2.12, "shortest_distance_across_A": 2.34, "interface_dipole_eV": 0.43}, "standard_errors": {}, "definitions": {"electron_barrier_eV": "The substrate's conduction edge less the Fermi level.", "hole_barrier_eV": "The Fermi level less the substrate's valence edge.", "work_of_separation_J_per_m2": "The energy to part the interface into two relaxed slabs, with the film still strained.", "shortest_distance_across_A": "The shortest distance between an atom of the substrate and one of the film.", "interface_dipole_eV": "How far joining raises the film's levels against the substrate's, from where a common vacuum level puts them."}, "search": ["the learned potential PET-MAD, with D3's dispersion, relaxed 48 placings of 3 pairs of endings, and has a work of separation of 2.25 J/m² for this one", "AlSb ends, before relaxing and in one cell of its face, in AlSb, AlSb at 2.2 Å", "Ni₅Ge₃ ends, before relaxing and in one cell of its face, in Ni₂, Ni₂Ge₂ at 0.8 Å, Ni₂ at 1.6 Å, Ni₂Ge₂ at 2.4 Å", "Ni₅Ge₃ is chiral, and the search may have laid it in either hand"], "other_endings": ["in the same DFT with Ni₅Ge₃ ending in Ge, Ni₂ at 0.7 Å, Ni₂Ge₂ at 1.5 Å, Ni₂ at 2.3 Å (the cut goes through a plane of Ge₂, and leaves it partly filled, with Ge), which ranks 0.51 J/m² behind: electron barrier 1.07 eV, hole barrier 0.48 eV, dipole +0.27 eV and work of separation 1.53 J/m², with a bare work function of 4.86 eV for Ni₅Ge₃ and Ni–Al nearest across (its joined cell's furthest atom, of Al, moved 0.96 Å)", "in the same DFT with Ni₅Ge₃ ending in Ge₂, Ni₂ at 0.7 Å, Ni₂Ge₂ at 1.5 Å, Ni₂ at 2.3 Å, which ranks 0.82 J/m² behind: electron barrier 1.15 eV, hole barrier 0.41 eV, dipole +0.29 eV and work of separation 1.28 J/m², with a bare work function of 4.95 eV for Ni₅Ge₃ and Ni–Al nearest across (its joined cell's furthest atom, of Al, moved 0.85 Å)"], "bonding": "shortest distance across 2.34 Å (Ni–Al, the film's atom first); contacts within 1.17 times their covalent radii and 0.7 Å of both atoms' shortest: Ni–Al 14.9 per nm² at 2.34–2.79 Å, Ni–Sb 13.6 per nm² at 2.46–2.90 Å, Ge–Al 1.2 per nm² at 2.54 Å, Ge–Sb 2.5 per nm² at 2.91–2.98 Å", "structure": {"cell_A": [[0.0, 6.165, 0.0], [-13.078, 0.0, 0.0], [0.0, 0.0, 50.4]], "symbols": "Al Sb Al Sb Al Sb Al Sb Al Sb Al Sb Al Sb Al Sb Al Sb Al Sb Al Sb Al Sb Al Sb Al Sb Al Sb Al Sb Al Sb Al Sb Al Sb Al Sb Al Sb Al Sb Al Sb Al Sb Al Sb Al Sb Al Sb Al Sb Al Sb Al Sb Al Sb Al Sb Al Sb Ge Ge Ni Ni Ge Ge Ni Ni Ni Ni Ni Ni Ge Ge Ni Ni Ge Ge Ni Ni Ge Ge Ni Ni Ni Ni Ni Ni Ge Ge Ni Ni Ge Ge Ni Ni Ge Ge Ni Ni Ni Ni Ni Ni Ge Ge Ni Ni Ge Ge Ni Ni Ge Ge Ni Ni Ni Ni Ni Ni Ge Ge Ni Ni Ge Ge Ni Ni Ge Ge Ni Ni Ni Ni Ni Ni Ge Ge Ni Ni Ge Ge Ni Ni Ge Ge Ni Ni Ni Ni Ni Ni Ge Ge Ni Ni", "substrate_atoms": 66, "positions_from_the_learned_potential_A": [[-8.73, 0.49, 7.81], [-6.54, 1.73, 7.0], [-6.54, 3.06, 9.33], [-8.72, 4.61, 9.47], [-8.72, 0.02, 11.63], [-6.54, 1.57, 11.58], [-6.54, 3.08, 13.78], [-8.72, 4.62, 13.78], [-8.72, 0.0, 15.96], [-6.54, 1.54, 15.96], [-6.54, 3.08, 18.14], [-8.72, 4.62, 18.14], [-8.72, 0.0, 20.32], [-6.54, 1.54, 20.32], [-6.54, 3.08, 22.5], [-8.72, 4.62, 22.5], [-8.64, 0.04, 24.63], [-6.49, 1.59, 24.77], [-6.64, 3.15, 26.96], [-8.75, 4.74, 26.82], [-9.46, 5.22, 29.43], [-7.79, 1.95, 29.25], [-4.37, 0.49, 7.81], [-2.18, 1.73, 7.0], [-2.18, 3.06, 9.33], [-4.36, 4.61, 9.47], [-4.36, 0.02, 11.63], [-2.18, 1.57, 11.58], [-2.18, 3.08, 13.78], [-4.36, 4.62, 13.78], [-4.36, 0.0, 15.96], [-2.18, 1.54, 15.96], [-2.18, 3.08, 18.14], [-4.36, 4.62, 18.14], [-4.36, 0.0, 20.32], [-2.18, 1.54, 20.32], [-2.18, 3.08, 22.5], [-4.36, 4.62, 22.5], [-4.39, 6.09, 24.78], [-2.24, 1.5, 24.68], [-2.22, 3.06, 26.81], [-4.36, 4.63, 27.11], [-3.37, 5.22, 29.61], [-1.95, 2.0, 29.29], [-0.01, 0.49, 7.81], [-10.9, 1.73, 7.0], [-10.9, 3.06, 9.33], [-13.08, 4.61, 9.47], [-0.0, 0.02, 11.63], [-10.9, 1.57, 11.58], [-10.9, 3.08, 13.78], [-13.08, 4.62, 13.78], [0.0, 0.0, 15.96], [-10.9, 1.54, 15.96], [-10.9, 3.08, 18.14], [0.0, 4.62, 18.14], [-13.08, 0.0, 20.32], [-10.9, 1.54, 20.32], [-10.9, 3.08, 22.5], [-13.08, 4.62, 22.5], [-0.04, 0.03, 24.62], [-10.88, 1.42, 24.51], [-10.85, 3.19, 26.4], [-0.02, 4.54, 26.66], [-12.17, 5.31, 28.99], [-10.73, 1.51, 28.49], [-5.01, 4.0, 43.4], [-6.25, 0.99, 43.4], [-4.12, 6.11, 42.92], [-0.63, 3.06, 42.78], [-2.12, 4.99, 42.3], [-2.63, 1.85, 42.7], [-6.4, 5.27, 41.99], [-4.81, 2.15, 41.92], [-4.19, 4.43, 41.03], [-0.66, 1.26, 41.08], [-2.13, 3.14, 40.66], [-3.0, 0.49, 40.73], [-6.27, 3.39, 40.41], [-5.28, 0.27, 40.27], [-4.27, 2.4, 39.53], [-0.96, 5.39, 39.67], [-1.84, 1.31, 38.89], [-3.14, 4.39, 38.89], [-0.81, 3.37, 38.26], [-4.16, 0.31, 38.22], [-5.33, 2.38, 37.5], [-6.19, 5.45, 37.55], [-3.05, 2.49, 37.3], [-1.93, 5.51, 37.28], [-0.88, 1.52, 36.59], [-4.15, 4.61, 36.56], [-5.25, 0.57, 35.86], [-6.36, 3.68, 35.87], [-2.96, 0.66, 35.67], [-2.1, 3.75, 35.6], [-0.96, 5.83, 34.93], [-4.14, 2.71, 34.97], [-5.05, 4.78, 34.28], [-6.52, 1.73, 34.3], [-4.03, 0.68, 33.55], [-0.99, 3.79, 33.53], [-2.04, 5.81, 32.75], [-3.0, 2.74, 32.85], [-6.26, 5.94, 32.74], [-5.29, 2.83, 32.69], [-4.13, 4.91, 31.97], [-0.93, 1.86, 32.03], [-2.07, 3.9, 31.03], [-3.16, 0.87, 31.11], [-6.18, 4.11, 30.9], [-5.42, 0.99, 30.92], [-4.23, 2.98, 30.39], [-0.87, 6.13, 30.43], [-11.55, 4.0, 43.4], [-12.79, 0.99, 43.4], [-10.66, 6.11, 42.92], [-7.17, 3.06, 42.78], [-8.66, 4.99, 42.3], [-9.17, 1.85, 42.7], [-12.94, 5.27, 41.99], [-11.35, 2.15, 41.92], [-10.73, 4.43, 41.03], [-7.2, 1.26, 41.08], [-8.67, 3.14, 40.66], [-9.54, 0.49, 40.73], [-12.81, 3.39, 40.41], [-11.82, 0.27, 40.27], [-10.81, 2.4, 39.53], [-7.5, 5.39, 39.67], [-8.38, 1.31, 38.89], [-9.68, 4.39, 38.89], [-7.35, 3.37, 38.26], [-10.7, 0.31, 38.22], [-11.87, 2.38, 37.5], [-12.73, 5.45, 37.55], [-9.59, 2.49, 37.3], [-8.47, 5.51, 37.28], [-7.42, 1.52, 36.59], [-10.69, 4.61, 36.56], [-11.79, 0.57, 35.86], [-12.9, 3.68, 35.87], [-9.5, 0.67, 35.65], [-8.64, 3.75, 35.58], [-7.52, 5.82, 34.92], [-10.67, 2.72, 34.95], [-11.54, 4.82, 34.29], [-13.03, 1.74, 34.27], [-10.56, 0.72, 33.49], [-7.48, 3.82, 33.5], [-8.58, 5.84, 32.67], [-9.51, 2.82, 32.84], [-12.81, 5.9, 32.75], [-11.78, 2.96, 32.7], [-10.59, 5.07, 31.81], [-7.47, 1.81, 32.09], [-8.48, 3.77, 30.98], [-9.63, 1.21, 30.93], [-12.93, 4.09, 31.08], [-11.93, 1.11, 31.1], [-10.94, 3.34, 30.2], [-7.45, 6.03, 30.53]], "relaxed_positions_A": [[-8.73, 0.49, 7.81], [-6.54, 1.73, 7.0], [-6.54, 3.06, 9.33], [-8.72, 4.61, 9.47], [-8.72, 0.02, 11.63], [-6.54, 1.57, 11.58], [-6.54, 3.08, 13.78], [-8.72, 4.62, 13.78], [-8.72, 0.0, 15.96], [-6.54, 1.54, 15.96], [-6.54, 3.08, 18.14], [-8.72, 4.62, 18.14], [-8.72, 0.0, 20.32], [-6.54, 1.54, 20.32], [-6.54, 3.08, 22.5], [-8.72, 4.62, 22.5], [-8.63, 0.05, 24.64], [-6.48, 1.6, 24.76], [-6.61, 3.17, 26.96], [-8.72, 4.76, 26.83], [-9.45, 5.22, 29.45], [-7.68, 1.97, 29.27], [-4.37, 0.49, 7.81], [-2.18, 1.73, 7.0], [-2.18, 3.06, 9.33], [-4.36, 4.61, 9.47], [-4.36, 0.02, 11.63], [-2.18, 1.57, 11.58], [-2.18, 3.08, 13.78], [-4.36, 4.62, 13.78], [-4.36, 0.0, 15.96], [-2.18, 1.54, 15.96], [-2.18, 3.08, 18.14], [-4.36, 4.62, 18.14], [-4.36, 0.0, 20.32], [-2.18, 1.54, 20.32], [-2.18, 3.08, 22.5], [-4.36, 4.62, 22.5], [-4.37, 6.09, 24.78], [-2.22, 1.51, 24.68], [-2.21, 3.04, 26.84], [-4.33, 4.66, 27.12], [-3.37, 5.24, 29.65], [-1.95, 2.03, 29.36], [-0.01, 0.49, 7.81], [-10.9, 1.73, 7.0], [-10.9, 3.06, 9.33], [-13.08, 4.61, 9.47], [-0.0, 0.02, 11.63], [-10.9, 1.57, 11.58], [-10.9, 3.08, 13.78], [-13.08, 4.62, 13.78], [0.0, 0.0, 15.96], [-10.9, 1.54, 15.96], [-10.9, 3.08, 18.14], [0.0, 4.62, 18.14], [-13.08, 0.0, 20.32], [-10.9, 1.54, 20.32], [-10.9, 3.08, 22.5], [-13.08, 4.62, 22.5], [-0.03, 0.02, 24.63], [-10.87, 1.42, 24.5], [-10.79, 3.18, 26.41], [0.01, 4.5, 26.65], [-12.19, 5.36, 28.98], [-10.75, 1.52, 28.5], [-5.03, 3.99, 43.45], [-6.27, 0.98, 43.44], [-4.14, 6.11, 42.97], [-0.65, 3.05, 42.83], [-2.15, 4.98, 42.35], [-2.66, 1.84, 42.75], [-6.42, 5.26, 42.04], [-4.83, 2.14, 41.97], [-4.21, 4.43, 41.08], [-0.68, 1.25, 41.12], [-2.15, 3.13, 40.71], [-3.02, 0.49, 40.77], [-6.29, 3.38, 40.46], [-5.3, 0.26, 40.31], [-4.29, 2.4, 39.58], [-0.98, 5.38, 39.72], [-1.86, 1.3, 38.94], [-3.16, 4.38, 38.94], [-0.83, 3.36, 38.3], [-4.18, 0.3, 38.27], [-5.36, 2.37, 37.54], [-6.21, 5.44, 37.59], [-3.07, 2.48, 37.34], [-1.95, 5.5, 37.33], [-0.9, 1.51, 36.63], [-4.17, 4.61, 36.61], [-5.27, 0.56, 35.9], [-6.38, 3.67, 35.91], [-2.97, 0.67, 35.71], [-2.12, 3.75, 35.65], [-0.97, 5.83, 34.98], [-4.15, 2.7, 35.01], [-5.08, 4.76, 34.31], [-6.53, 1.72, 34.33], [-4.07, 0.68, 33.6], [-1.0, 3.8, 33.59], [-2.06, 5.82, 32.81], [-3.01, 2.74, 32.88], [-6.28, 5.92, 32.76], [-5.31, 2.83, 32.71], [-4.14, 4.91, 32.02], [-0.93, 1.87, 32.06], [-2.07, 3.92, 31.07], [-3.15, 0.88, 31.17], [-6.19, 4.12, 30.92], [-5.42, 1.0, 30.95], [-4.24, 2.99, 30.43], [-0.86, 6.15, 30.44], [-11.57, 3.99, 43.45], [-12.81, 0.98, 43.44], [-10.68, 6.11, 42.97], [-7.19, 3.05, 42.83], [-8.69, 4.98, 42.35], [-9.2, 1.84, 42.75], [-12.96, 5.26, 42.04], [-11.37, 2.14, 41.97], [-10.75, 4.43, 41.08], [-7.22, 1.25, 41.12], [-8.69, 3.13, 40.71], [-9.56, 0.49, 40.77], [-12.83, 3.38, 40.46], [-11.84, 0.26, 40.31], [-10.83, 2.4, 39.58], [-7.52, 5.38, 39.72], [-8.4, 1.3, 38.94], [-9.7, 4.38, 38.94], [-7.37, 3.36, 38.3], [-10.72, 0.3, 38.27], [-11.89, 2.37, 37.54], [-12.75, 5.44, 37.59], [-9.61, 2.48, 37.34], [-8.49, 5.5, 37.33], [-7.44, 1.51, 36.63], [-10.71, 4.61, 36.61], [-11.81, 0.56, 35.9], [-12.92, 3.67, 35.91], [-9.52, 0.68, 35.7], [-8.66, 3.76, 35.62], [-7.54, 5.83, 34.96], [-10.69, 2.72, 34.98], [-11.59, 4.82, 34.32], [-13.03, 1.73, 34.29], [-10.6, 0.71, 33.56], [-7.51, 3.83, 33.55], [-8.61, 5.84, 32.7], [-9.53, 2.79, 32.84], [-12.84, 5.89, 32.75], [-11.8, 3.0, 32.72], [-10.61, 5.13, 31.79], [-7.49, 1.8, 32.15], [-8.49, 3.75, 31.0], [-9.57, 1.21, 30.85], [-12.93, 4.11, 31.07], [-11.89, 1.12, 31.15], [-10.94, 3.34, 30.23], [-7.43, 6.03, 30.55]], "largest_force_eV_per_A": 0.033}, "notes_on_the_results": {"warnings": ["The joined cell has rearranged, moving an atom of Al in AlSb by 1.5 Å, and another search could end elsewhere."]}, "run_times": ["structure search with the learned potential PET-MAD and D3 (162 atoms): 580 s on 16 vCPUs (AMD EPYC).", "r²SCAN+rVV10 potentials and edges of a bulk crystal in our DFT code (2 atoms): 8 s on 16 vCPUs (AMD EPYC).", "HSE06 band edges of a bulk crystal in our DFT code (2 atoms): 15 s on 16 vCPUs (AMD EPYC).", "r²SCAN+rVV10 relaxation of a slab in our DFT code, 7 runs (66 to 162 atoms): 39 to 1,223 s each on 16 vCPUs (AMD EPYC, Intel Xeon).", "r²SCAN+rVV10 single point of a slab in our DFT code, 3 runs (162 atoms): 518 to 931 s each on 60 vCPUs (AMD EPYC, Intel Xeon).", "r²SCAN+rVV10 single point of a slab in our DFT code, 4 runs (66 to 96 atoms): 83 to 312 s each on 16 vCPUs (AMD EPYC)."]}